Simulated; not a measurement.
{"material": "Pnna BiNbO₄(010) on P-4m2 Si₃Ge(112) [diamond structure (110)]", "family": "junctions of semiconductors and insulators", "design": {"substrate": "Si3Ge", "film": "BiNbO4", "fit": 1}, "method": "One abrupt interface between two stoichiometric slabs in vacuum, at 0 K, with the film strained to the substrate. Indices are on the axes of each space group's standard setting. Each crystal was relaxed beforehand in r²SCAN+rVV10 in VASP. The learned potential PET-MAD ranked its faces and endings, and with D3 chose the arrangement, and but for magnetic metals and some other magnets set the film's thinning and inner displacements and each slab's far face, which DFT holds as they are. r²SCAN+rVV10 in our DFT code (PAW, 480 eV, dipole correction) relaxed up to 6 Å on each side of the interface, and the same atoms of each slab alone, for up to three pairs of endings. The values are those of the pair with the highest work of separation less the cost of its two cuts, which is the potential's less what the bare slabs gain in DFT. Band edges are those of the unstrained bulk crystals in HSE06, plus any spin–orbit shift, lined up by the atoms' potentials in each slab's middle, and followed to the interface along any field there. The spin–orbit shifts of BiNbO₄ are HSE06's own, on that build. They're how far the whole zone's edges move, against the mean potential, when the coupling is turned on. The spin–orbit shifts of Si₃Ge are from r²SCAN in VASP.", "check_against_measurements": {"summary": "The valence offsets were compared with published measurements on 103 pairs, whatever face was measured, and the conduction offsets on 40, many of them derived from measured gaps. They were 0.91 and 0.93 eV off (root mean square). Half of the valence offsets were within 0.38 eV, but 19 missed by over 1 eV, and the worst by 3.9 eV. Sorted afterwards, those with a face that is said to be made neutral by a partly filled plane, or with a warning of a field, did no better than predicting no change, and those with a gap of over 6 eV were about 1.2 eV off. The work and the dipole are unchecked. About a fifth of the library was added after this comparison: most of its magnets, ordered alloys and semimetals, every crystal of over 24 atoms, and those with Pr, Nd or a noble gas.", "properties": {"valence offset": {"bar": "missed, with a mean error in a change of 0.92 eV, against a bar of 0.35 and 1.76 for predicting no change", "least_change_taken_as_resolved": "0.95 eV"}, "conduction offset": {"bar": "missed, with a mean error in a change of 0.70 eV, against a bar of 0.35 and 1.42 for predicting no change", "least_change_taken_as_resolved": "0.95 eV"}}}, "warnings": ["Si₃Ge is a small ordered cell, which stands for a crystal whose mixed atoms are usually disordered. Its gap and band edges may differ from a random one's by a few tenths of an eV.", "Nothing tests how far the two crystals would react in time, or whether this interface could be grown. Other faces, endings or oxygen contents can give very different values."], "caution": "Some of these results are doubtful; see the notes after them.", "substrate": {"formula": "Si3Ge", "space_group": "P-4m2", "lattice_lengths_A": [3.868, 3.868, 5.496], "face": "(112)", "cells_in_the_ending": 1, "outer_planes_before_relaxing": "Si₃Ge, Si₃Ge at 2.0 Å", "on_the_relaxed_bare_face": "each element's outermost atom lies at a depth of 0.0 Å for Ge and 0.3 Å for Si", "hse06_gap_eV": 0.82, "r2scan_rvv10_gap_without_spin_orbit_coupling_eV": 0.47, "spin_orbit_coupling_included": true, "bare_ionisation_energy_eV": 5.23, "bare_electron_affinity_eV": 4.4}, "film": {"formula": "BiNbO4", "space_group": "Pnna", "lattice_lengths_A": [5.681, 11.672, 4.98], "face": "(010)", "cells_in_the_ending": 1, "outer_planes_before_relaxing": "Bi, O₂ at 1.2 Å, O₂ at 2.2 Å, Nb₂ at 2.9 Å (the cut goes through a plane of Bi₂, and leaves it partly filled, with Bi)", "on_the_relaxed_bare_face": "each element's outermost atom lies at a depth of 0.0 Å for Bi, 0.5 Å for O and 2.3 Å for Nb", "note": "The lattice lengths are the unstrained crystal's, and the bare levels the strained film's.", "hse06_gap_eV": 4.03, "r2scan_rvv10_gap_without_spin_orbit_coupling_eV": 3.42, "spin_orbit_coupling_included": true, "bare_ionisation_energy_eV": 5.7, "bare_electron_affinity_eV": 1.68}, "fit": "3 cells of BiNbO₄(010) on 2 of Si₃Ge(112), with [100] along [1-10], in 84.8 Å² and 248 atoms; the film is strained by +3.8% and −3.7% in the plane and −0.6% along its normal", "values": {"valence_offset_eV": -3.32, "conduction_offset_eV": -0.11, "work_of_separation_J_per_m2": 1.61, "shortest_distance_across_A": 1.64, "interface_dipole_eV": -2.83, "alignment": "between types I and II, as the two conduction edges are nearly level"}, "standard_errors": {}, "definitions": {"valence_offset_eV": "The film's valence edge less the substrate's.", "conduction_offset_eV": "The film's conduction edge less the substrate's.", "work_of_separation_J_per_m2": "The energy to part the interface into two relaxed slabs, with the film still strained.", "shortest_distance_across_A": "The shortest distance between an atom of the substrate and one of the film.", "interface_dipole_eV": "How far joining raises the film's levels against the substrate's, from where a common vacuum level puts them."}, "search": ["the learned potential PET-MAD, with D3's dispersion, relaxed 32 placings, and has a work of separation of 1.57 J/m² for this one", "Si₃Ge ends, before relaxing and in one cell of its face, in Si₃Ge, Si₃Ge at 2.0 Å", "BiNbO₄ ends, before relaxing and in one cell of its face, in Bi, O₂ at 1.2 Å, O₂ at 2.2 Å, Nb₂ at 2.9 Å (the cut goes through a plane of Bi₂, and leaves it partly filled, with Bi)", "Si₃Ge's indices are on its ordered cell's axes, and its (112) is the (110) face of its parent diamond structure", "the far face of Si₃Ge, away from the interface, is capped with hydrogen, which the count of atoms includes"], "other_endings": [], "bonding": "shortest distance across 1.64 Å (O–Si, the film's atom first); contacts within 1.17 times their covalent radii and 0.7 Å of both atoms' shortest: O–Si 4.7 per nm² at 1.64–1.68 Å, Bi–Si 2.4 per nm² at 2.74–2.75 Å, Bi–Ge 2.4 per nm² at 2.77–2.85 Å", "structure": {"cell_A": [[5.47, 0.0, 0.0], [0.0, 15.509, 0.0], [0.0, 0.0, 60.48]], "symbols": "Si Ge Si Si Si Ge Si Si Si Ge Si Si Si Ge Si Si Si Ge Si Si Si Ge Si Si Si Ge Si Si Si Ge Si Si Si Ge Si Si Si Ge Si Si Si Ge Si Si Si Ge Si Si H H H H Si Ge Si Si Si Ge Si Si Si Ge Si Si Si Ge Si Si Si Ge Si Si Si Ge Si Si Si Ge Si Si Si Ge Si Si Si Ge Si Si Si Ge Si Si Si Ge Si Si Si Ge Si Si H H H H Bi O O O O Nb Nb O O O O Bi Bi O O O O Nb Nb O O O O Bi Bi O O O O Nb Nb O O O O Bi Bi O O O O Nb Nb O O O O Bi Bi O O O O Nb Nb O O O O Bi Bi O O O O Nb Nb O O O O Bi Bi O O O O Nb Nb O O O O Bi Bi O O O O Nb Nb O O O O Bi Bi O O O O Nb Nb O O O O Bi Bi O O O O Nb Nb O O O O Bi Bi O O O O Nb Nb O O O O Bi Bi O O O O Nb Nb O O O O Bi", "substrate_atoms": 104, "positions_from_the_learned_potential_A": [[1.41, 3.8, 8.32], [2.72, 5.78, 8.33], [2.72, 1.87, 8.35], [1.35, 7.72, 8.35], [4.11, 1.85, 10.24], [0.01, 3.82, 10.25], [5.47, 7.69, 10.26], [4.1, 5.77, 10.27], [1.37, 7.66, 12.17], [2.73, 1.87, 12.19], [2.74, 5.75, 12.19], [1.37, 3.84, 12.21], [4.1, 5.72, 14.11], [0.0, 7.68, 14.13], [0.0, 3.8, 14.13], [4.1, 1.89, 14.14], [1.37, 3.79, 16.04], [2.74, 5.75, 16.06], [2.74, 1.88, 16.06], [1.37, 7.71, 16.08], [4.1, 1.86, 17.98], [0.0, 3.82, 18.0], [0.0, 7.7, 18.0], [4.1, 5.78, 18.02], [1.37, 7.69, 19.92], [2.74, 1.89, 19.94], [2.74, 5.77, 19.94], [1.37, 3.85, 19.96], [4.1, 5.76, 21.86], [0.0, 7.72, 21.88], [0.0, 3.84, 21.88], [4.1, 1.92, 21.9], [1.37, 3.83, 23.8], [2.74, 5.79, 23.82], [2.74, 1.91, 23.82], [1.37, 7.75, 23.84], [4.12, 1.9, 25.68], [5.45, 3.89, 25.77], [0.04, 7.74, 25.8], [4.07, 5.84, 25.86], [1.42, 7.8, 27.77], [2.67, 1.93, 27.55], [2.7, 5.79, 27.83], [1.31, 3.88, 27.76], [4.11, 5.74, 29.8], [5.4, 15.47, 29.48], [0.0, 3.73, 29.76], [4.04, 1.9, 29.46], [0.53, 3.8, 7.11], [3.62, 5.8, 7.09], [3.58, 1.84, 7.12], [0.48, 7.72, 7.14], [1.41, 11.55, 8.32], [2.72, 13.53, 8.33], [2.72, 9.62, 8.35], [1.35, 15.47, 8.35], [4.11, 9.61, 10.24], [0.01, 11.57, 10.25], [5.47, 15.44, 10.26], [4.1, 13.53, 10.27], [1.37, 15.42, 12.17], [2.73, 9.63, 12.19], [2.74, 13.5, 12.19], [1.37, 11.59, 12.21], [4.1, 13.48, 14.11], [0.0, 15.44, 14.13], [0.0, 11.56, 14.13], [4.1, 9.64, 14.14], [1.37, 11.55, 16.04], [2.74, 13.51, 16.06], [2.74, 9.63, 16.06], [1.37, 15.46, 16.08], [4.1, 9.62, 17.98], [0.0, 11.58, 18.0], [5.47, 15.45, 18.0], [4.1, 13.54, 18.02], [1.37, 15.44, 19.92], [2.74, 9.65, 19.94], [2.74, 13.52, 19.94], [1.37, 11.61, 19.96], [4.1, 13.51, 21.86], [0.0, 15.47, 21.88], [0.0, 11.6, 21.88], [4.1, 9.68, 21.9], [1.37, 11.58, 23.8], [2.74, 13.54, 23.82], [2.74, 9.67, 23.82], [1.37, 15.5, 23.84], [4.07, 9.61, 25.78], [0.0, 11.55, 25.74], [5.44, 15.47, 25.71], [4.12, 13.53, 25.75], [1.36, 15.42, 27.57], [3.0, 9.66, 27.94], [2.72, 13.49, 27.62], [1.45, 11.49, 27.64], [4.14, 13.45, 29.51], [5.43, 7.76, 29.66], [5.44, 11.53, 29.45], [5.16, 9.77, 31.02], [0.53, 11.55, 7.11], [3.62, 13.56, 7.09], [3.58, 9.59, 7.12], [0.48, 15.48, 7.14], [4.61, 3.19, 53.39], [5.29, 15.41, 52.81], [2.72, 4.05, 52.9], [0.74, 2.39, 51.87], [3.7, 2.04, 51.77], [2.15, 3.45, 51.21], [4.96, 0.71, 51.1], [1.15, 15.24, 50.46], [3.81, 4.62, 50.42], [5.26, 1.67, 49.36], [2.51, 2.55, 49.44], [4.39, 3.27, 48.23], [1.64, 0.98, 48.24], [0.77, 2.57, 47.09], [3.5, 1.69, 47.08], [5.05, 4.71, 46.03], [2.31, 15.06, 46.0], [3.91, 0.82, 45.34], [1.18, 3.4, 45.33], [5.05, 2.14, 44.66], [2.32, 2.12, 44.64], [0.76, 4.28, 43.59], [3.51, 15.49, 43.58], [4.38, 3.56, 42.43], [1.65, 0.69, 42.44], [5.27, 15.48, 41.27], [2.53, 4.28, 41.28], [0.98, 2.12, 40.21], [3.71, 2.13, 40.24], [2.12, 3.44, 39.53], [4.85, 0.85, 39.54], [0.98, 15.06, 38.83], [3.72, 4.71, 38.86], [5.27, 1.69, 37.79], [2.54, 2.55, 37.8], [4.39, 3.27, 36.63], [1.64, 0.98, 36.64], [0.89, 2.77, 35.48], [3.55, 1.68, 35.52], [5.11, 4.76, 33.91], [2.71, 14.81, 34.55], [3.99, 0.75, 33.71], [1.03, 3.34, 33.67], [5.04, 2.2, 33.1], [2.26, 1.95, 33.16], [0.97, 3.47, 31.09], [3.66, 0.03, 32.06], [1.99, 1.19, 31.1], [4.61, 8.36, 53.39], [5.29, 5.07, 52.81], [2.72, 9.22, 52.9], [0.74, 7.56, 51.87], [3.7, 7.21, 51.77], [2.15, 8.62, 51.21], [4.96, 5.87, 51.1], [1.15, 4.9, 50.46], [3.81, 9.79, 50.42], [5.26, 6.84, 49.36], [2.51, 7.72, 49.44], [4.39, 8.44, 48.23], [1.64, 6.15, 48.24], [0.77, 7.74, 47.09], [3.5, 6.86, 47.08], [5.05, 9.88, 46.03], [2.31, 4.72, 46.0], [3.91, 5.99, 45.34], [1.18, 8.57, 45.33], [5.05, 7.31, 44.66], [2.32, 7.29, 44.64], [0.76, 9.45, 43.59], [3.51, 5.15, 43.58], [4.38, 8.73, 42.43], [1.65, 5.86, 42.44], [5.27, 5.14, 41.27], [2.53, 9.45, 41.28], [0.98, 7.29, 40.21], [3.71, 7.3, 40.24], [2.12, 8.61, 39.53], [4.85, 6.02, 39.54], [0.98, 4.72, 38.83], [3.72, 9.88, 38.86], [5.27, 6.86, 37.79], [2.54, 7.72, 37.8], [4.39, 8.44, 36.63], [1.64, 6.15, 36.64], [0.81, 7.73, 35.48], [3.59, 6.75, 35.42], [5.31, 10.0, 34.56], [2.37, 4.72, 33.81], [3.84, 6.15, 33.62], [1.21, 8.82, 33.82], [5.11, 7.38, 33.01], [2.31, 7.36, 33.04], [0.96, 9.65, 32.06], [3.44, 5.71, 31.32], [1.19, 6.13, 31.62], [4.61, 13.53, 53.39], [5.29, 10.24, 52.81], [2.72, 14.39, 52.9], [0.74, 12.73, 51.87], [3.7, 12.38, 51.77], [2.15, 13.79, 51.21], [4.96, 11.04, 51.1], [1.15, 10.07, 50.46], [3.81, 14.96, 50.42], [5.26, 12.01, 49.36], [2.51, 12.89, 49.44], [4.39, 13.61, 48.23], [1.64, 11.32, 48.24], [0.77, 12.91, 47.09], [3.5, 12.03, 47.08], [5.05, 15.05, 46.03], [2.31, 9.89, 46.0], [3.91, 11.16, 45.34], [1.18, 13.74, 45.33], [5.05, 12.48, 44.66], [2.32, 12.46, 44.64], [0.76, 14.62, 43.59], [3.51, 10.32, 43.58], [4.38, 13.9, 42.43], [1.65, 11.03, 42.44], [5.27, 10.31, 41.27], [2.53, 14.62, 41.28], [0.98, 12.46, 40.21], [3.71, 12.47, 40.24], [2.12, 13.77, 39.53], [4.85, 11.19, 39.54], [0.98, 9.89, 38.83], [3.72, 15.05, 38.86], [5.27, 12.03, 37.79], [2.54, 12.89, 37.8], [4.39, 13.61, 36.63], [1.64, 11.32, 36.64], [0.84, 12.94, 35.55], [3.58, 11.96, 35.55], [0.01, 15.25, 34.4], [2.65, 9.66, 34.54], [4.0, 11.24, 33.76], [1.24, 13.86, 33.83], [5.07, 12.58, 33.26], [2.31, 12.15, 33.25], [1.34, 14.18, 31.97], [3.9, 10.29, 31.94], [2.15, 12.38, 31.06]], "relaxed_positions_A": [[1.41, 3.8, 8.32], [2.72, 5.78, 8.33], [2.72, 1.87, 8.35], [1.35, 7.72, 8.35], [4.11, 1.85, 10.24], [0.01, 3.82, 10.25], [5.47, 7.69, 10.26], [4.1, 5.77, 10.27], [1.37, 7.66, 12.17], [2.73, 1.87, 12.19], [2.74, 5.75, 12.19], [1.37, 3.84, 12.21], [4.1, 5.72, 14.11], [0.0, 7.68, 14.13], [0.0, 3.8, 14.13], [4.1, 1.89, 14.14], [1.37, 3.79, 16.04], [2.74, 5.75, 16.06], [2.74, 1.88, 16.06], [1.37, 7.71, 16.08], [4.1, 1.86, 17.98], [0.0, 3.82, 18.0], [0.0, 7.7, 18.0], [4.1, 5.78, 18.02], [1.37, 7.69, 19.92], [2.74, 1.89, 19.94], [2.74, 5.77, 19.94], [1.37, 3.85, 19.96], [4.1, 5.76, 21.86], [0.0, 7.72, 21.88], [0.0, 3.84, 21.88], [4.1, 1.92, 21.9], [1.37, 3.83, 23.8], [2.74, 5.79, 23.82], [2.74, 1.91, 23.82], [1.37, 7.75, 23.84], [4.09, 1.9, 25.7], [5.44, 3.87, 25.75], [0.09, 7.75, 25.86], [4.09, 5.84, 25.88], [1.5, 7.79, 27.88], [2.65, 1.89, 27.57], [2.73, 5.75, 27.89], [1.28, 3.85, 27.74], [4.13, 5.63, 29.89], [5.43, 15.37, 29.51], [-0.05, 3.61, 29.71], [3.95, 1.75, 29.52], [0.53, 3.8, 7.11], [3.62, 5.8, 7.09], [3.58, 1.84, 7.12], [0.48, 7.72, 7.14], [1.41, 11.55, 8.32], [2.72, 13.53, 8.33], [2.72, 9.62, 8.35], [1.35, 15.47, 8.35], [4.11, 9.61, 10.24], [0.01, 11.57, 10.25], [5.47, 15.44, 10.26], [4.1, 13.53, 10.27], [1.37, 15.42, 12.17], [2.73, 9.63, 12.19], [2.74, 13.5, 12.19], [1.37, 11.59, 12.21], [4.1, 13.48, 14.11], [0.0, 15.44, 14.13], [0.0, 11.56, 14.13], [4.1, 9.64, 14.14], [1.37, 11.55, 16.04], [2.74, 13.51, 16.06], [2.74, 9.63, 16.06], [1.37, 15.46, 16.08], [4.1, 9.62, 17.98], [0.0, 11.58, 18.0], [5.47, 15.45, 18.0], [4.1, 13.54, 18.02], [1.37, 15.44, 19.92], [2.74, 9.65, 19.94], [2.74, 13.52, 19.94], [1.37, 11.61, 19.96], [4.1, 13.51, 21.86], [0.0, 15.47, 21.88], [0.0, 11.6, 21.88], [4.1, 9.68, 21.9], [1.37, 11.58, 23.8], [2.74, 13.54, 23.82], [2.74, 9.67, 23.82], [1.37, 15.5, 23.84], [4.12, 9.62, 25.74], [-0.02, 11.57, 25.7], [5.4, 15.44, 25.68], [4.06, 13.51, 25.79], [1.28, 15.42, 27.55], [2.99, 9.81, 27.86], [2.62, 13.5, 27.69], [1.3, 11.51, 27.68], [4.07, 13.34, 29.58], [5.54, 7.64, 29.84], [4.92, 11.14, 29.17], [5.16, 9.74, 31.1], [0.53, 11.55, 7.11], [3.62, 13.56, 7.09], [3.58, 9.59, 7.12], [0.48, 15.48, 7.14], [4.77, 3.25, 53.51], [5.44, 15.47, 52.93], [2.87, 4.11, 53.03], [0.9, 2.45, 51.99], [3.86, 2.1, 51.89], [2.31, 3.5, 51.34], [5.12, 0.76, 51.23], [1.31, 15.29, 50.59], [3.96, 4.68, 50.55], [5.42, 1.72, 49.48], [2.66, 2.61, 49.56], [4.55, 3.33, 48.36], [1.8, 1.04, 48.36], [0.93, 2.63, 47.21], [3.66, 1.75, 47.21], [5.21, 4.77, 46.16], [2.47, 15.12, 46.13], [4.07, 0.88, 45.47], [1.33, 3.46, 45.45], [5.2, 2.2, 44.79], [2.47, 2.18, 44.76], [0.92, 4.34, 43.72], [3.67, 15.55, 43.71], [4.54, 3.62, 42.56], [1.81, 0.75, 42.56], [5.43, 15.54, 41.4], [2.69, 4.34, 41.41], [1.14, 2.18, 40.34], [3.87, 2.19, 40.36], [2.28, 3.49, 39.65], [5.01, 0.91, 39.67], [1.14, 15.12, 38.96], [3.88, 4.76, 38.98], [5.42, 1.75, 37.92], [2.7, 2.61, 37.92], [4.55, 3.33, 36.76], [1.8, 1.04, 36.76], [1.05, 2.83, 35.7], [3.73, 1.69, 35.72], [5.18, 4.82, 34.28], [2.83, 14.91, 34.68], [4.12, 0.87, 33.8], [1.21, 3.41, 33.91], [5.25, 2.3, 33.23], [2.5, 2.16, 33.45], [1.05, 3.42, 30.93], [3.79, 0.11, 32.23], [1.85, 1.17, 31.2], [4.77, 8.41, 53.51], [5.44, 5.13, 52.93], [2.87, 9.28, 53.03], [0.9, 7.62, 51.99], [3.86, 7.26, 51.89], [2.31, 8.67, 51.34], [5.12, 5.93, 51.23], [1.31, 4.95, 50.59], [3.96, 9.85, 50.55], [5.42, 6.89, 49.48], [2.66, 7.78, 49.56], [4.55, 8.5, 48.36], [1.8, 6.21, 48.36], [0.93, 7.8, 47.21], [3.66, 6.92, 47.21], [5.21, 9.93, 46.16], [2.47, 4.78, 46.13], [4.07, 6.04, 45.47], [1.33, 8.63, 45.45], [5.2, 7.37, 44.79], [2.47, 7.35, 44.76], [0.92, 9.51, 43.72], [3.67, 5.21, 43.71], [4.54, 8.79, 42.56], [1.81, 5.92, 42.56], [5.43, 5.2, 41.4], [2.69, 9.5, 41.41], [1.14, 7.35, 40.34], [3.87, 7.36, 40.36], [2.28, 8.66, 39.65], [5.01, 6.08, 39.67], [1.14, 4.78, 38.96], [3.88, 9.93, 38.98], [5.42, 6.92, 37.92], [2.7, 7.78, 37.92], [4.55, 8.5, 36.76], [1.8, 6.21, 36.76], [0.93, 7.77, 35.6], [3.69, 6.89, 35.56], [5.28, 9.9, 34.61], [2.45, 4.87, 34.12], [3.96, 6.18, 33.8], [1.28, 8.82, 33.86], [5.21, 7.37, 33.09], [2.38, 7.37, 33.13], [0.99, 9.67, 32.11], [3.5, 5.65, 31.45], [1.29, 6.01, 31.73], [4.77, 13.58, 53.51], [5.44, 10.3, 52.93], [2.87, 14.45, 53.03], [0.9, 12.79, 51.99], [3.86, 12.43, 51.89], [2.31, 13.84, 51.34], [5.12, 11.1, 51.23], [1.31, 10.12, 50.59], [3.96, 15.02, 50.55], [5.42, 12.06, 49.48], [2.66, 12.95, 49.56], [4.55, 13.67, 48.36], [1.8, 11.38, 48.36], [0.93, 12.97, 47.21], [3.66, 12.09, 47.21], [5.21, 15.1, 46.16], [2.47, 9.95, 46.13], [4.07, 11.21, 45.47], [1.33, 13.8, 45.45], [5.2, 12.53, 44.79], [2.47, 12.52, 44.76], [0.92, 14.68, 43.72], [3.67, 10.38, 43.71], [4.54, 13.96, 42.56], [1.81, 11.09, 42.56], [5.43, 10.37, 41.4], [2.69, 14.67, 41.41], [1.14, 12.52, 40.34], [3.87, 12.53, 40.36], [2.28, 13.83, 39.65], [5.01, 11.25, 39.67], [1.14, 9.95, 38.96], [3.88, 15.1, 38.98], [5.42, 12.09, 37.92], [2.7, 12.95, 37.92], [4.55, 13.67, 36.76], [1.8, 11.38, 36.76], [1.0, 12.99, 35.68], [3.72, 12.02, 35.66], [0.12, 15.29, 34.55], [2.62, 9.81, 34.61], [4.1, 11.27, 33.83], [1.38, 13.95, 33.97], [5.29, 12.54, 33.4], [2.49, 12.29, 33.28], [1.38, 14.27, 32.11], [3.94, 10.29, 32.05], [2.01, 12.45, 31.15]], "largest_force_eV_per_A": 0.063}, "notes_on_the_results": {"warnings": ["Alone, the slab of Si₃Ge has states deep in its gap, as a face that isn't fully reconstructed does. Its bare levels, the dipole and the work may therefore be far from a real surface's, and so may the line-up where the crystals hardly bond.", "BiNbO₄'s bare levels, and so the dipole, are those of its partly filled plane, and may be far from a real surface's. So may the line-up, where the crystals hardly bond.", "The joined cell has rearranged, moving an atom of Si in Si₃Ge by 1.8 Å and an atom of O in BiNbO₄ by 1.5 Å, and another search could end elsewhere.", "The crystals have begun to react or mix, and the values include that. These atoms have lost at least half of their shortest bonds to their own crystal, and are bonded to the other: 1 O of BiNbO₄ (from Nb to Si) and 2 O of BiNbO₄ (from Bi to Si).", "The comparison with measurements had no search of the whole zone, and took every spin–orbit shift from r²SCAN, so it doesn't test how the edges of BiNbO₄ are found here."]}, "run_times": ["structure search with the learned potential PET-MAD and D3 (248 atoms): 815 s on 16 vCPUs (AMD EPYC).", "r²SCAN+rVV10 potentials and edges of a bulk crystal in our DFT code, 2 runs (4 to 24 atoms): 4 to 6 s each on 16 vCPUs (AMD EPYC).", "HSE06 band edges of a bulk crystal in our DFT code (4 atoms): 7 s on 16 vCPUs (AMD EPYC).", "HSE06 band edges of a bulk crystal in our DFT code (24 atoms): 8 s on 60 vCPUs (AMD EPYC).", "r²SCAN+rVV10 relaxation of a slab in our DFT code, 3 runs (104 to 248 atoms): 206 to 2,561 s each on 16 vCPUs (AMD EPYC, Intel Xeon).", "r²SCAN+rVV10 single point of a slab in our DFT code, 3 runs (104 to 248 atoms): 34 to 338 s each on 16 vCPUs (AMD EPYC, Intel Xeon).", "HSE06 band edges of Si₃Ge, at listed points and over the zone, in our DFT code (4 atoms): 11 s on 16 vCPUs (AMD EPYC).", "HSE06 band edges of BiNbO₄, at listed points and over the zone, in our DFT code (24 atoms): 23 s on 16 vCPUs (Intel Xeon).", "HSE06 band edges of BiNbO₄ over the zone, without and with spin–orbit coupling, each started from r²SCAN, in our DFT code (24 atoms): 399 s on 16 vCPUs (Intel Xeon)."]}